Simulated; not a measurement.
{"formula": "Ca3P3N7", "space_group": "P2/c", "property": "band gap", "method": {"name": "HSE06, without phonons or spin–orbit coupling, but for the values that name the coupling", "program": "dft"}, "notes": ["HSE06's band edges were sought on its k-mesh, at points where the ground state's bands lie at or near their edges, and where its own levels pointed to a narrower gap. So a place that symmetry doesn't fix is usually taken from those bands, and is only rough.", "Coordinates of k are in the reciprocal axes of the conventional cell."], "values": {"band_gap_eV": 4.6, "gap_type": "indirect", "valence_top_at": "near k = (0.06, 0.46, −0.46)", "conduction_bottom_at": "zone-boundary point k = (0.5, 0.5, 0)", "least_direct_gap_eV": 4.77, "least_direct_gap_at": "near k = (0.08, 0, −0.51)", "band_gap_with_spin_orbit_eV": 4.6}, "structure": {"cell": {"a": 6.635, "b": 7.141, "c": 7.005, "beta": 104.67}, "sites": [["Ca", "2e", 0, 0.0276, 0.25], ["Ca", "4g", 0.2328, 0.4011, 0.935], ["P", "2f", 0.5, 0.1419, 0.25], ["P", "4g", 0.3197, 0.2102, 0.5754], ["N", "2f", 0.5, 0.6954, 0.25], ["N", "4g", 0.0969, 0.2886, 0.5728], ["N", "4g", 0.3192, 0.0196, 0.0976], ["N", "4g", 0.3791, 0.2805, 0.3684]], "relaxed_in": "r²SCAN", "starting_structure": "a guess, made by putting other elements into another crystal's structure, and relaxing or resizing it with learned potentials"}, "ground_state": {"method": "r²SCAN", "program": "dft", "energy_above_hull_meV_per_atom": 16, "band_gap_eV": 3.67, "magnetic_order": "none"}, "notes_on_the_results": {"notes": ["Spin–orbit coupling doesn't change the gap in r²SCAN on this structure, and so is taken not to change HSE06's."], "on_the_method": {"known_error": "In our tests on crystals other than halides to which it gave 4 to 6 eV, HSE06 missed 14 measured band gaps by 0.4 eV on average, nearly always too narrow, and 28 edges of absorption by as much, either way."}}, "run_times": {"this_property": ["HSE06 single point with band energies (26 atoms, 3×3×3 k-mesh, bands at 10 k-points): 34 s on 16 vCPUs (AMD EPYC).", "r²SCAN+SOC single point with band energies (26 atoms, 36 k-points, with a search for the band edges over many further k-points): 26 s on 16 vCPUs (AMD EPYC).", "Together these used 16 vCPU-minutes.", "Of these, the runs added for a study of the band edges with spin–orbit coupling (methods run: r²SCAN+SOC) used 6.9 vCPU-minutes.", "A calculation may also rest on runs that weren't added for it."]}}